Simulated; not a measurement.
{"series": "incorporation of an adatom, as the dopant changes (its sublattice: anion sites; crystal: GaSb; face: (110); cover: none)", "what_changes": "the dopant", "about": "These values are gathered from the members' own records, and the series may have further members that aren't given here. A pair of members is compared in the methods that have both. The methods disagree on it if two put it in opposite orders, each by more than any stated margin, and it's otherwise too close to tell if one is within that margin. Signs are counted likewise. A percentage is null where the mean size is within the margin. Agreement between methods doesn't show that they're right.", "quantities": [{"quantity": "the incorporation energy, in eV", "methods_and_checks": ["Plane-wave PAW DFT on slabs in the DFT code, with no zero-point terms. A learned potential proposed the structures, r²SCAN+rVV10 converged them, and any other method is a single point on those. This sort of energy hasn't been checked against measurements. RPBE has no dispersion term, so can put a state that dispersion binds, as it does a large adsorbed molecule, far too high. The methods' agreement is therefore also counted without it."], "members": [{"member": "As", "note": "Its own record lists a doubt.", "r²SCAN+rVV10": -0.27, "HSE06-D3(BJ)": -0.26, "rev-vdW-DF2": -0.25, "RPBE": -0.28}, {"member": "Bi", "r²SCAN+rVV10": 0.25, "HSE06-D3(BJ)": 0.24, "rev-vdW-DF2": 0.19, "RPBE": 0.21}, {"member": "N", "note": "Its own record lists a doubt.", "r²SCAN+rVV10": -0.92, "HSE06-D3(BJ)": -0.88, "rev-vdW-DF2": -0.75, "RPBE": -0.81}, {"member": "P", "note": "Its own record lists a doubt.", "r²SCAN+rVV10": -0.41, "HSE06-D3(BJ)": -0.42, "rev-vdW-DF2": -0.27, "RPBE": -0.27}, {"member": "Te", "r²SCAN+rVV10": -0.27, "HSE06-D3(BJ)": -0.27, "rev-vdW-DF2": -0.32, "RPBE": -0.36}], "agreement": {"margin": 0.03, "all methods but RPBE": {"on_each_member's_sign": {"agree": 5, "disagree": 0}, "on_each_pair's_order": {"agree": 7, "disagree": 1, "too_close_to_tell": 2}}, "all methods": {"on_each_member's_sign": {"agree": 5, "disagree": 0}, "on_each_pair's_order": {"agree": 7, "disagree": 1, "too_close_to_tell": 2}}, "HSE06-D3(BJ) against r²SCAN+rVV10": {"on_each_member's_sign": {"agree": 5, "disagree": 0}, "on_each_pair's_order": {"agree": 9, "disagree": 0, "too_close_to_tell": 1}, "mean_difference": 0.006, "mean_absolute_difference_as_percent_of_the_mean_size": 3.3, "mean_absolute_difference_in_changes_between_members_as_percent_of_their_mean_size": 4.8}, "rev-vdW-DF2 against r²SCAN+rVV10": {"on_each_member's_sign": {"agree": 5, "disagree": 0}, "on_each_pair's_order": {"agree": 7, "disagree": 1, "too_close_to_tell": 2}, "mean_difference": 0.044, "mean_absolute_difference_as_percent_of_the_mean_size": 20.8, "mean_absolute_difference_in_changes_between_members_as_percent_of_their_mean_size": 26.2}, "RPBE against r²SCAN+rVV10": {"on_each_member's_sign": {"agree": 5, "disagree": 0}, "on_each_pair's_order": {"agree": 7, "disagree": 1, "too_close_to_tell": 2}, "mean_difference": 0.022, "mean_absolute_difference_as_percent_of_the_mean_size": 18.4, "mean_absolute_difference_in_changes_between_members_as_percent_of_their_mean_size": 24.6}}}]}